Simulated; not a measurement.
{"formula": "CuCo4GaS8", "space_group": "F-43m", "property": "quasiparticle band gap", "method": {"name": "G₀W₀ from r²SCAN with the DFT code's correction for the incomplete basis, without phonons or spin–orbit coupling, but for the values that name the coupling", "program": "The DFT code, with the basis correction from", "known_error": "In our tests on 40 compounds of Cu, G₀W₀ from r²SCAN with the basis correction and the self-energy's diagonal alone missed 26 measured band gaps by 0.3 eV on average (by 14% in the median) and by 0.8 at worst, and was too wide in 6 and too narrow in 20. It lay from 0.19 eV below to 0.78 eV above the 14 measured optical gaps, which excitons can lower, and differed from them by 7% in the median. Spin–orbit coupling was included in those tests."}, "notes": ["If the gap lies between d levels of Co, it is among the least sure in GW, and can change by over 0.5 eV with the functional that GW starts from.", "For the gap with spin–orbit coupling, each band edge is moved as the coupling moves it in r²SCAN.", "Coordinates of k are in the reciprocal axes of the conventional cell."], "structure": {"cell": {"a": 9.534}, "sites": [["Cu", "4a", 0, 0, 0], ["Co", "16e", 0.6277, 0.6277, 0.6277], ["Ga", "4c", 0.25, 0.25, 0.25], ["S", "16e", 0.3886, 0.3886, 0.3886], ["S", "16e", 0.8615, 0.8615, 0.8615]], "relaxed_in": "r²SCAN", "starting_structure": "a guess, made by putting other elements into another crystal's structure, and relaxing or resizing it with learned potentials"}, "values": {"band_gap_eV": 1.24, "gap_type": "indirect", "valence_top_at": "near k = (0.5, 0.5, 0)", "conduction_bottom_at": "X", "least_direct_gap_eV": 1.35, "least_direct_gap_at": "near k = (0.99, 0.12, 0.12)", "numerical_error_eV": 0.25, "quasiparticle_weight_at_valence_top": 0.69, "quasiparticle_weight_at_conduction_bottom": 0.69, "gap_between_the_same_states_in_r²SCAN_eV": 0.95, "gap_between_the_same_states_with_bare_exchange_eV": 9.8, "band_gap_with_spin_orbit_eV": 1.22, "least_direct_gap_with_spin_orbit_eV": 1.33}, "ground_state": {"method": "r²SCAN", "program": "dft", "energy_above_hull_meV_per_atom": 0, "band_gap_eV": 0.9, "magnetic_order": "none"}, "notes_on_the_results": {"notes": ["On 64 k-points, with the screening and the empty bands cut off at 100 eV, G₀W₀'s gap is an unconverged 1.44 eV between the final edge states. Extrapolating the mesh, from 27 and 64 points, changes that by 0.00 eV. The DFT code's own correction for the incomplete basis, taken from two further runs on that finer mesh, one without it and one with it and with the program's own choice of bands and screening cutoff, changes it by −0.21 eV. The numerical error is about ±0.25 eV, mostly from the basis. The basis's share of that error isn't measured for this crystal, but is taken as 40% of the correction, and at least 0.25 eV.", "The compact d levels of Co and Cu converge very slowly with the basis in GW, so where they form a band edge, the gap rests on the DFT code's correction for that basis, and may be off by a few tenths of an eV. Its accuracy isn't established for Co, where the error may be larger.", "As is usual, this G₀W₀ takes only the self-energy's diagonal, and linearises the quasiparticle equation. The weights Z are from the runs without the basis correction.", "The DFT code gives the quasiparticle levels and their correction for the basis, and our own scripts extrapolate them in k-points and interpolate them onto a denser mesh of k-points."]}, "run_times": {"this_property": ["G₀W₀@r²SCAN quasiparticle energies with their ground state (14 atoms, 3×3×3 k-mesh, 566 bands, 100 eV screening cutoff): 53 s on 4 vCPUs (Intel Xeon).", "G₀W₀@r²SCAN quasiparticle energies with their ground state (14 atoms, 4×4×4 k-mesh, 566 bands, 100 eV screening cutoff): 38 s on 16 vCPUs (Intel Xeon).", "r²SCAN single point with band energies, 2 runs (14 atoms, 5×5×5 k-mesh): 9 s (bands at 3 k-points) and 12 s (bands at 4 k-points) on 4 vCPUs (Intel Xeon).", "G₀W₀@r²SCAN quasiparticle energies without the basis correction, with their ground state (14 atoms, 4×4×4 k-mesh, 566 bands, 100 eV screening cutoff): 89 s on 4 vCPUs (AMD EPYC).", "G₀W₀@r²SCAN quasiparticle energies with the basis correction, with their ground state (14 atoms, 4×4×4 k-mesh, 377 bands, 100 eV screening cutoff): 77 s on 4 vCPUs (AMD EPYC).", "r²SCAN+SOC single point with band energies (14 atoms, 4×4×4 k-mesh, with a search for the band edges over many further k-points): 9 s on 16 vCPUs (Intel Xeon).", "Together these used 29 vCPU-minutes."]}}